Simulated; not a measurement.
{"formula": "InW3Te3", "space_group": "P6_3/m", "property": "plasma frequency and Fermi velocity", "method": {"name": "r²SCAN+rVV10", "program": "The DFT code and BoltzTraP2 26.3.1", "known_error": "In our tests on 28 metals, its plasma frequencies missed the measured ones by 13% in the median and were mostly too high, most of all in the magnets Fe and FeSn, at 1.7 and 2.6 times the measured."}, "caution": "Some of these results are doubtful; see the notes after them.", "values": {"plasma_frequency_eV": null, "rms_fermi_velocity_1e5_m_per_s": null, "resistivity_times_mean_free_path_1e-16_ohm_m2": null}, "structure": {"cell": {"a": 9.551, "c": 4.545}, "sites": [["In", "2c", "1/3", "2/3", 0.25], ["W", "6h", 0.0279, 0.1721, 0.25], ["Te", "6h", 0.3733, 0.3114, 0.25]], "relaxed_in": "r²SCAN+rVV10", "starting_structure": "a guess, made by putting other elements into another crystal's structure, and relaxing or resizing it with learned potentials"}, "ground_state": {"method": "r²SCAN+rVV10", "program": "dft", "energy_above_hull_meV_per_atom": 106, "magnetic_order": "none"}, "notes_on_the_results": {"notes": ["The sums over the Fermi surface are at 300 K, without spin–orbit coupling. The plasma frequency is Drude's, unscreened. All electrons are taken to have one mean free path λ, which isn't calculated. Correlations that make electrons heavier are left out. The figures below failed a check, so they are only a guide, and aren't given as values.", "The plasma frequency is 0.41 eV in the ab plane and 2.40 along c, with a root mean square of 1.42. The root-mean-square velocity is 6.03 × 10⁵ m/s. On their own k-mesh, these sums have 0.055 states per eV and atom at the Fermi level.", "The resistivity times λ is 1500 × 10⁻¹⁶ Ω m² in the ab plane and 59.9 along c, with a harmonic mean of 166. A product of over 999 isn't given as a value, since it is only rough, and the k-mesh's noise can make it far too low.", "These figures aren't settled: between the two densest k-meshes that were used, the lowest, the middle and the highest plasma frequency differ by 0.00, 0.00 and 0.18 eV, and their root mean square by 7%.", "These figures fail our check of the slopes at some points, where the interpolated ones are about 10% too shallow."]}, "run_times": {"this_property": ["r²SCAN+rVV10 single point with band energies, 22 runs (14 atoms, 112 k-points): from 8 s (bands at 30 k-points) to 3.7 min (bands at 1,307 k-points) on 16 vCPUs, summing to 29 min.", "BoltzTraP2, band interpolation and Boltzmann transport, 5 runs (14 atoms, 3 bands): from 3 s (30 irreducible k-points) to 9 s (1,281 irreducible k-points) on 4 vCPUs (Intel Xeon), summing to 22 s.", "BoltzTraP2, band interpolation and Boltzmann transport, 2 runs (14 atoms, 3 bands): 47 s (3,567 irreducible k-points) and 6.7 min (10,455 irreducible k-points) on 32 vCPUs (Intel Xeon).", "Together these used 12 vCPU-hours."]}}